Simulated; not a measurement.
{"formula": "ZrZnAl", "space_group": "Imma", "property": "magnetic ground state among collinear orders", "method": {"name": "r²SCAN", "program": "dft", "known_error": "On metals with no moment on V to Ni or in an f shell in our tests, it told rightly whether a magnet has a net moment or is an antiferromagnet in 4 of 7, gave moments to 7 of 18 that have no magnetic order, and made weak magnets' moments several times too large. Its competing phases and elements may have used any of our builds. Put on one zero, their energies agreed within 0.13 meV per atom in nine of ten, but about one magnetic run in fifty ended in another state."}, "notes": ["The moments are spins alone, and a site's is that within a sphere whose radius is about 0.4 of its atom's shortest bond."], "caution": "Some of these results are doubtful; see the notes after them.", "values": {"magnetic_order": "antiferromagnetic", "kind_of_order_is_decided_in_this_method": false, "net_moment_μB_per_formula_unit": 0.0, "site_moments_μB": {"Zr": [0.37, -0.37]}, "list_of_orders": [{"order": "the ground state's order (spins opposed in half of the Zr–Zr pairs at 3.26 Å, all at 5.31 Å, half at 6.13 Å and all at 6.17 Å)", "energy_meV_per_magnetic_atom": -2.2}, {"order": "parallel spins", "energy_meV_per_magnetic_atom": 0}, {"order": "spins opposed in half of the Zr–Zr pairs at 3.26 Å, all at 5.31 Å, half at 6.13 Å and none at 6.17 Å", "energy_meV_per_magnetic_atom": 0.1}, {"order": "spins opposed in half of the Zr–Zr pairs at 3.26 Å, none at 5.31 Å, half at 6.13 Å and all at 6.17 Å", "energy_meV_per_magnetic_atom": 5.8}]}, "structure": {"cell": {"a": 5.199, "b": 5.308, "c": 7.405}, "sites": [["Zr", "4e", 0, 0.25, 0.6277], ["Zn", "4c", 0.25, 0.25, 0.25], ["Al", "4a", 0, 0, 0]], "relaxed_in": "r²SCAN", "starting_structure": "a guess, made by putting other elements into another crystal's structure, and relaxing or resizing it with learned potentials"}, "ground_state": {"method": "r²SCAN", "program": "dft", "energy_above_hull_meV_per_atom": 0}, "notes_on_the_results": {"notes": ["By their coarse meshes of k-points, the list's energies can be several meV off.", "The magnetic order is undecided, since the lowest states are too close to rank with confidence. One of them has a net moment of 0.6 μB per formula unit, and the values are for another. Spins are parallel out to 3.17 Å, and opposed in half of the Zr–Zr pairs at 3.26 Å. The spins form (011) layers 1.1 to 3.3 Å apart, two up and two down. DFT often gives a metal weak moments that the real one lacks, so this one's may not be real.", "This is the lowest state found from 13 collinear starts. The list's distances and energies, per Zr, are from rougher runs with fewer k-points, on the structure relaxed from parallel spins. With the two compared states relaxed and with the full k-points, this state lies 3.7 meV per Zr below parallel spins. The list leaves out further states, from +8.3 up.", "In its magnetic order, a distortion strains the crystal by up to 0.3% and shifts atoms by up to 0.01 Å, which is averaged out in the structure that is given."]}}